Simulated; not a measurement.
{"series": "The 180° wall on (010), with the tetragonal pattern kept and the polar layers in register, moving so that each oxygen stays within its own tetrahedron of cations, in HfO₂, with Y in place of Hf, with a charge of −1, at (0, 0, 0) of the non-polar parent's cell", "what_changes": "the biaxial strain", "about": "These values are gathered from the members' own records, and the series may have further members that aren't given here. A pair of members is compared in the methods that have both. The methods disagree on it if two put it in opposite orders, each by more than any stated margin, and it's otherwise too close to tell if one is within that margin. Signs are counted likewise. A percentage is null where the mean size is within the margin. Agreement between methods doesn't show that they're right.", "quantities": [{"quantity": "the defect's binding energy to the wall, in eV", "methods_and_checks": ["Plane-wave PAW DFT at 0 K in the DFT code. The structures are r²SCAN+rVV10's, and the other methods are single points on those, scaled to their own lattices. No measured binding energy was found. In cells of 1.5 to 2.25 times the area, those of 54 cases in wurtzites changed on average by 7% of their mean size (one more took another form), three in PbTiO₃ by 27% and nine in HfO₂ by 23%."], "members": [{"member": "−2%", "note": "At its lowest place the wall is partway through a step. Holding it there costs more for a larger area, so the binding depends on the defects' spacing.", "r²SCAN+rVV10": 0.195, "r²SCAN": 0.129, "PBEsol": 0.219, "LDA": 0.369, "HSE06": 0.202}, {"member": "−1%", "note": "At its lowest place the wall is partway through a step. Holding it there costs more for a larger area, so the binding depends on the defects' spacing.", "r²SCAN+rVV10": 0.076, "r²SCAN": 0.032, "PBEsol": 0.103, "LDA": 0.239, "HSE06": 0.07}, {"member": "0%", "r²SCAN+rVV10": 0.025, "r²SCAN": 0.023, "PBEsol": 0.025, "LDA": 0.029, "HSE06": 0.022}, {"member": "+1%", "r²SCAN+rVV10": 0.017, "r²SCAN": 0.015, "PBEsol": 0.018, "LDA": 0.023, "HSE06": 0.028}], "agreement": {"margin": 0.02, "all methods": {"on_each_member's_sign": {"agree": 3, "disagree": 0, "too_close_to_tell": 1}, "on_each_pair's_order": {"agree": 3, "disagree": 0, "too_close_to_tell": 3}}, "r²SCAN against r²SCAN+rVV10": {"on_each_member's_sign": {"agree": 3, "disagree": 0, "too_close_to_tell": 1}, "on_each_pair's_order": {"agree": 3, "disagree": 0, "too_close_to_tell": 3}, "mean_difference": -0.0285, "mean_absolute_difference_as_percent_of_the_mean_size": 36.4, "mean_absolute_difference_in_changes_between_members_as_percent_of_their_mean_size": 40.0}, "PBEsol against r²SCAN+rVV10": {"on_each_member's_sign": {"agree": 3, "disagree": 0, "too_close_to_tell": 1}, "on_each_pair's_order": {"agree": 5, "disagree": 0, "too_close_to_tell": 1}, "mean_difference": 0.013, "mean_absolute_difference_as_percent_of_the_mean_size": 16.6, "mean_absolute_difference_in_changes_between_members_as_percent_of_their_mean_size": 17.8}, "LDA against r²SCAN+rVV10": {"on_each_member's_sign": {"agree": 3, "disagree": 0, "too_close_to_tell": 1}, "on_each_pair's_order": {"agree": 5, "disagree": 0, "too_close_to_tell": 1}, "mean_difference": 0.0867, "mean_absolute_difference_as_percent_of_the_mean_size": 110.9, "mean_absolute_difference_in_changes_between_members_as_percent_of_their_mean_size": 114.0}, "HSE06 against r²SCAN+rVV10": {"on_each_member's_sign": {"agree": 3, "disagree": 0, "too_close_to_tell": 1}, "on_each_pair's_order": {"agree": 5, "disagree": 0, "too_close_to_tell": 1}, "mean_difference": 0.00225, "mean_absolute_difference_as_percent_of_the_mean_size": 8.6, "mean_absolute_difference_in_changes_between_members_as_percent_of_their_mean_size": 10.4}}}, {"quantity": "the highest climb to pass the defect, in the harder direction, less the clean wall's barrier, in eV", "methods_and_checks": ["Plane-wave PAW DFT at 0 K in the DFT code. The structures are r²SCAN+rVV10's, and the other methods are single points on those, scaled to their own lattices. These barriers are for a periodic cell, and none has been checked against a measurement. In AlN eight defects' effects on one changed by 100% of their mean size, on average, in a cell of twice the area."], "members": [{"member": "−2%", "note": "At its lowest place the wall is partway through a step. Holding it there costs more for a larger area, so the binding depends on the defects' spacing. The LDA's value may leave out a well halfway through the step.", "r²SCAN+rVV10": 0.496, "r²SCAN": 0.397, "PBEsol": 0.511, "LDA": 0.711, "HSE06": 0.464}, {"member": "−1%", "note": "At its lowest place the wall is partway through a step. Holding it there costs more for a larger area, so the binding depends on the defects' spacing. The LDA's value may leave out a well halfway through the step.", "r²SCAN+rVV10": 0.309, "r²SCAN": 0.236, "PBEsol": 0.328, "LDA": 0.507, "HSE06": 0.266}, {"member": "0%", "note": "Band 2 has a well on its way. Between its images the highest climbs, upwards and downwards, are 0.07 and 0.21 eV in r²SCAN+rVV10, while the other values count only its top and its ends. The LDA's value may leave out a well halfway through the step.", "r²SCAN+rVV10": 0.198, "r²SCAN": 0.166, "PBEsol": 0.192, "LDA": 0.239, "HSE06": 0.155}, {"member": "+1%", "note": "The LDA's value may leave out a well halfway through the step.", "r²SCAN+rVV10": 0.123, "r²SCAN": 0.084, "PBEsol": 0.122, "LDA": 0.178, "HSE06": 0.083}], "agreement": {"margin": 0.02, "all methods": {"on_each_member's_sign": {"agree": 4, "disagree": 0}, "on_each_pair's_order": {"agree": 6, "disagree": 0}}, "r²SCAN against r²SCAN+rVV10": {"on_each_member's_sign": {"agree": 4, "disagree": 0}, "on_each_pair's_order": {"agree": 6, "disagree": 0}, "mean_difference": -0.0607, "mean_absolute_difference_as_percent_of_the_mean_size": 21.6, "mean_absolute_difference_in_changes_between_members_as_percent_of_their_mean_size": 19.1}, "PBEsol against r²SCAN+rVV10": {"on_each_member's_sign": {"agree": 4, "disagree": 0}, "on_each_pair's_order": {"agree": 6, "disagree": 0}, "mean_difference": 0.00675, "mean_absolute_difference_as_percent_of_the_mean_size": 3.6, "mean_absolute_difference_in_changes_between_members_as_percent_of_their_mean_size": 7.4}, "LDA against r²SCAN+rVV10": {"on_each_member's_sign": {"agree": 4, "disagree": 0}, "on_each_pair's_order": {"agree": 6, "disagree": 0}, "mean_difference": 0.127, "mean_absolute_difference_as_percent_of_the_mean_size": 45.2, "mean_absolute_difference_in_changes_between_members_as_percent_of_their_mean_size": 54.1}, "HSE06 against r²SCAN+rVV10": {"on_each_member's_sign": {"agree": 4, "disagree": 0}, "on_each_pair's_order": {"agree": 6, "disagree": 0}, "mean_difference": -0.0395, "mean_absolute_difference_as_percent_of_the_mean_size": 14.0, "mean_absolute_difference_in_changes_between_members_as_percent_of_their_mean_size": 2.9}}}]}